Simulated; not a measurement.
{"formula": "Hf2Rh3Sn2", "space_group": "R3m", "property": "magnetic ground state among collinear orders", "method": {"name": "r²SCAN", "program": "dft", "known_error": "On metals with no moment on V to Ni or in an f shell in our tests, it told rightly whether a magnet has a net moment or is an antiferromagnet in 4 of 7, gave moments to 7 of 18 that have no magnetic order, and made weak magnets' moments several times too large. Its competing phases and elements may have used one too. Put on one zero, their energies agreed within 0.13 meV per atom in nine of ten, but about one magnetic run in fifty ended in another state."}, "notes": ["The moments are spins alone, and a site's is that within a sphere whose radius is about 0.4 of its atom's shortest bond.", "A label such as Rh1 counts that element's sites, in the structure's order.", "The values with spin–orbit coupling rest on a further run, with no atom moved and the spins started along c. All the others leave it out.", "The polarisation is averaged over about 0.1 eV.", "The magnetic orders were compared without spin–orbit coupling, which is strong on Rh, and can change which is lowest.", "r²SCAN can give a metal moments that are too large, or that the real one lacks, and can choose the wrong order."], "caution": "Some of these results are doubtful; see the notes after them.", "values": {"magnetic_order": "ferromagnetic", "kind_of_order_is_decided_in_this_method": true, "net_moment_μB_per_formula_unit": 0.99, "magnetisation_T": 0.09, "site_moments_μB": {"Rh1": 0.2, "Rh2": 0.2, "Rh3": 0.42, "Sn1": 0.03, "Sn2": 0.03}, "spin_polarisation_at_fermi_level_percent": 92, "whole_band_gap_of_the_insulating_spin_eV": 0.26, "with_spin_orbit": {"sizes_of_spin_moments_μB": {"Rh": {"from": 0.19, "to": 0.41}}, "net_spin_moment_μB_per_formula_unit": 0.96}, "without_it_on_the_same_k_points": {"sizes_of_spin_moments_μB": {"Rh": {"from": 0.19, "to": 0.42}}, "net_spin_moment_μB_per_formula_unit": 0.99}, "list_of_orders": [{"order": "parallel spins", "energy_meV_per_magnetic_atom": 0}, {"order": "spins opposed in 1/4 of the Rh1–Rh3 pairs at 5.51 Å (0.3 μB on only 2/3 of the Rh)", "energy_meV_per_magnetic_atom": 23}, {"order": "no moments", "energy_meV_per_magnetic_atom": 39}]}, "structure": {"cell": {"a": 4.506, "c": 21.994}, "sites": [["Hf", "3a", 0, 0, 0], ["Hf", "3a", 0, 0, 0.4932], ["Rh", "3a", 0, 0, 0.1234], ["Rh", "3a", 0, 0, 0.6202], ["Rh", "3a", 0, 0, 0.8726], ["Sn", "3a", 0, 0, 0.2511], ["Sn", "3a", 0, 0, 0.7438]], "relaxed_in": "r²SCAN", "starting_structure": "a guess, made by putting other elements into another crystal's structure, and relaxing or resizing it with learned potentials"}, "ground_state": {"method": "r²SCAN", "program": "dft", "energy_above_hull_meV_per_atom": 0}, "notes_on_the_results": {"notes": ["By their coarse meshes of k-points, the list's energies can be several meV off.", "This is the lowest state found from 17 collinear starts. The list's distances and energies, per magnetic atom, are from rougher runs with fewer k-points, on the structure relaxed from parallel spins. With the full k-points, and relaxed only where that promised a gain, the best other state (spins opposed in all of the Rh1–Rh2 pairs at 4.55 Å and 1/4 of Rh1–Rh3 at 5.51 Å) lies 19.8 meV per magnetic atom higher. The atoms that count as magnetic here are 1/3 of the Rh.", "It is a half-metal, with its gap in the minority spin. The polarisation's average reaches an edge of that gap, so the polarisation isn't a half-metal's 100% in the other spin, and the crystal may only be near one."]}}